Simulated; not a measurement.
{"formula": "BeSnN2", "space_group": "Pna2_1", "property": "band gap", "method": {"name": "HSE06, without phonons or spin–orbit coupling, but for the values that name the coupling", "program": "dft", "known_error": "In our tests on 150 semiconductors to which it gave 1 to 4 eV, HSE06 missed the measured gap by 0.3 eV on average, and was up to about 1 eV too narrow in ionic ones."}, "notes": ["The change that spin–orbit coupling makes to the gap is from HSE06 made self-consistent with it."], "values": {"band_gap_eV": 2.56, "gap_type": "direct", "valence_top_at": "Γ", "conduction_bottom_at": "Γ", "least_direct_gap_eV": 2.56, "band_gap_with_spin_orbit_eV": 2.56, "least_direct_gap_with_spin_orbit_eV": 2.56}, "structure": {"cell": {"a": 5.502, "b": 6.236, "c": 5.101}, "sites": [["Be", "4a", 0.0747, 0.1244, 0], ["Sn", "4a", 0.1036, 0.6223, 0.0032], ["N", "4a", 0.0527, 0.1014, 0.6532], ["N", "4a", 0.1032, 0.6472, 0.5959]], "relaxed_in": "r²SCAN", "starting_structure": "a guess, made by putting other elements into another crystal's structure, and relaxing or resizing it with learned potentials"}, "ground_state": {"method": "r²SCAN", "program": "dft", "energy_above_hull_meV_per_atom": 57, "band_gap_eV": 1.8, "band_gap_with_spin_orbit_eV": 1.8, "magnetic_order": "none"}, "run_times": {"this_property": ["HSE06 single point, 2 runs (16 atoms): 10 s (24 k-points) and 11 s (54 k-points) on 16 vCPUs (AMD EPYC).", "HSE06+SOC single point (16 atoms, 24 k-points): 48 s on 16 vCPUs (AMD EPYC).", "Together these used 18 vCPU-minutes."]}}